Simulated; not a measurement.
{"subject": "Diffusion of F as an interstitial along the Σ3 (112)[1-10] symmetric tilt boundary of Al3Sc (L12)", "series": ["Interstitials diffusing along the Σ3 (112)[1-10] symmetric tilt boundary of Al3Sc (L12), in which the moving element changes", "Diffusion of F as an interstitial along grain boundaries of Al3Sc (L12), in which the boundary changes"], "method": "Plane-wave PAW r²SCAN, at a cutoff of 570 eV, with no spin–orbit coupling, zero-point energy, tunnelling or entropy. The periodic cell has 240 sites and one defect, 13.6 Å from its images. Its size is fixed, as are the atoms at its second boundary, 12.8 Å away. The perfect crystal's cell has 108 sites, and meshes that are about as dense. A learned potential proposed the defect's forms and the hops between them, some of several atoms at once, within about 4.5 Å of the boundary. An optimiser of ours then relaxed on r²SCAN's forces the forms that might be lowest, and the forms and saddles of the lowest routes, aiming at 0.03 eV/Å, on 2 k-points and with a Gaussian smearing of 0.25 eV. Those runs had no spin. Hops in which atoms pass from site to site in a ring round the cell, or that take an antisite about half its width from the rest of the defect, were left out. Each relaxed hop was traced from end to end, in steps that move no atom by more than about 1 Å, so a short one may have no points but its ends and its top. No frequencies were calculated. Each energy is a single point on 15 k-points, with a search for lower electronic states, extrapolated from a smearing of 0.15 eV. There the program solves a few k-points and interpolates to the rest, and the search's trials take a coarser mesh. The other methods are such single points on r²SCAN's deciding structures, on 15 k-points, scaled to their own volume of Al3Sc: PBEsol (510 eV, lengths × 0.9961) and RPBE (510 eV, lengths × 1.0128). Lengths, charges and moments are r²SCAN's. A route is a chain of hops that carries F on without end, at least partly along the named direction, and its migration barrier is its highest point over that defect's lowest form. Each migration barrier counts from the lowest state in its own cell, so where the boundary binds the mover it can have a higher one than the crystal and still carry more.", "known_errors": "In random cases without a gap, a second search, twice as hard and on another potential, changed the easiest direction's value by 0.03 eV on average (2% of the mean value), and by over 0.1 eV in 4 of 32, and the other direction's by 0.02 eV on average (1% of the mean value), and by over 0.1 eV in 3 of 32. In tests, mostly of metals' grain boundaries, a new search in a cell of about twice the area changed the easiest direction's value by 0.15 eV on average (8% of the mean value), and by over 0.1 eV in 7 of 12, and the other direction's by 0.13 eV on average (6% of the mean value), and by over 0.1 eV in 3 of 11. One ordered boundary or interface at 0 K isn't a real one, which is more disordered and has many routes.", "lab_check": "Too few measurements could be compared to pass or fail our migration barriers in conducting compounds. The mean error of r²SCAN was 1.56 eV for 3 loosely measured activation energies of guests in films of TiN (205% of their size, with all of ours too high). Such measurements disagree widely, and a film may have open gaps between its grains.", "clean_boundary": {"method": "r²SCAN", "crystal": "L12", "sigma": 3, "disorientation_deg": 60.0, "energy_J_m2": 0.94, "excess_volume_A": 0.29, "roomiest_hole_radius_A": 2.17, "roomiest_hole_radius_in_the_bulk_A": 2.04, "repeat_in_coincidence_cells": 2, "found_by": "A search of 9,263 trials on interatomic potentials, ranked by the learned PET-MAD, varied the grains' slide, the boundary's number of atoms and its repeat, at the crystal's composition. r²SCAN relaxed the lowest candidates, and this is the lowest of those that ended soundly, or the simplest that ties with it. Another form lies within 3% of its energy.", "parted_faces": "That work of separation is to the faces that its cut leaves. "}, "in_the_perfect_crystal": [{"defect": "F as an interstitial", "searched": {"PET-MAD": {"starts": 25, "forms": 2, "paths": 23}, "r²SCAN": {"forms": 2, "paths": 3}}, "forms": [{"form": "A", "F": {"neighbours_A": {"Al": [1.94, 1.94, 1.94], "Sc": [2.19]}, "next_atom_beyond_those_A": 3.14, "Voronoi_volume_A3": 11.8, "Bader_charge_e": -1.12}, "over_the_lowest_form_eV": {"r²SCAN": 0.0}}, {"form": "B", "F": {"neighbours_A": {"Al": [1.82, 1.83]}, "next_atom_beyond_those_A": 2.37, "Voronoi_volume_A3": 11.6, "Bader_charge_e": -1.1}, "over_the_lowest_form_eV": {"r²SCAN": 0.11}}], "main_hops": [{"hop": 1, "between_forms": ["B", "A"], "atoms_that_move_A": [["F", 1.01]], "F_at_the_top": {"neighbours_A": {"Al": [1.83, 1.83]}, "next_atom_beyond_those_A": 2.23, "Voronoi_volume_A3": 11.8, "Bader_charge_e": -1.1}, "top_over_its_two_ends_eV": {"r²SCAN": [0.04, 0.15]}, "top_over_the_lowest_form_eV": {"r²SCAN": 0.15}}, {"hop": 2, "between_forms": ["B", "B"], "atoms_that_move_A": [["F", 1.6]], "F_at_the_top": {"neighbours_A": {"Al": [1.78]}, "next_atom_beyond_those_A": 2.24, "Voronoi_volume_A3": 11.3, "Bader_charge_e": -1.09}, "top_over_its_two_ends_eV": {"r²SCAN": [0.48, 0.48]}, "top_over_the_lowest_form_eV": {"r²SCAN": 0.59}}], "lowest_route_in_any_direction": {"hops_in_a_repeat": 5, "repeat_A": 4.09, "highest_hop": 2, "migration_barrier_eV": {"r²SCAN": 0.59, "PBEsol": 0.5, "RPBE": 0.5}}}], "at_the_boundary": [{"defect": "F as an interstitial", "searched": {"PET-MAD": {"starts": 174, "forms": 70, "paths": 722}, "r²SCAN": {"forms": 12, "paths": 14, "further_tops_looked_at": 29}}, "forms": [{"form": "A", "F": {"height_A": 0.9, "neighbours_A": {"Al": [1.9, 1.91], "Sc": [2.19]}, "next_atom_beyond_those_A": 2.79, "Voronoi_volume_A3": 14.1}, "over_the_lowest_form_eV": {"r²SCAN": 0.0}}, {"form": "B", "F": {"height_A": 0.25, "neighbours_A": {"Al": [1.82], "Sc": [2.14]}, "next_atom_beyond_those_A": 2.43, "Voronoi_volume_A3": 13.8}, "over_the_lowest_form_eV": {"r²SCAN": 0.07}}, {"form": "C", "F": {"height_A": 1.11, "neighbours_A": {"Al": [1.81], "Sc": [2.17, 2.34]}, "next_atom_beyond_those_A": 2.77, "Voronoi_volume_A3": 14.0}, "over_the_lowest_form_eV": {"r²SCAN": 0.1}}, {"form": "D", "F": {"height_A": 0.77, "neighbours_A": {"Al": [1.99, 2.07], "Sc": [2.16, 2.16]}, "next_atom_beyond_those_A": 3.1, "Voronoi_volume_A3": 12.9}, "over_the_lowest_form_eV": {"r²SCAN": 0.1}}, {"form": "E", "F": {"height_A": 1.88, "neighbours_A": {"Al": [1.88], "Sc": [2.12, 2.31]}, "next_atom_beyond_those_A": 2.54, "Voronoi_volume_A3": 12.9}, "over_the_lowest_form_eV": {"r²SCAN": 0.14}}, {"form": "F", "F": {"height_A": 0.54, "neighbours_A": {"Al": [1.92, 1.94], "Sc": [2.17, 2.21]}, "next_atom_beyond_those_A": 3.2, "Voronoi_volume_A3": 13.1}, "over_the_lowest_form_eV": {"r²SCAN": 0.16}}, {"form": "G", "F": {"height_A": 0.05, "neighbours_A": {"Al": [1.88, 1.99], "Sc": [2.16, 2.16]}, "next_atom_beyond_those_A": 2.85, "Voronoi_volume_A3": 12.6}, "over_the_lowest_form_eV": {"r²SCAN": 0.45}}, {"form": "H", "F": {"height_A": 0.24, "neighbours_A": {"Al": [1.88, 1.91, 1.96]}, "next_atom_beyond_those_A": 2.89, "Voronoi_volume_A3": 12.9}, "over_the_lowest_form_eV": {"r²SCAN": 0.72}}], "main_hops": [{"hop": 1, "between_forms": ["E", "E"], "atoms_that_move_A": [["F", 1.82]], "F_at_the_top": {"height_A": 2.26, "neighbours_A": {"Al": [1.88, 2.28], "Sc": [2.21, 2.23]}, "next_atom_beyond_those_A": 2.93, "Voronoi_volume_A3": 13.1}, "top_over_its_two_ends_eV": {"r²SCAN": [0.19, 0.19]}, "top_over_the_lowest_form_eV": {"r²SCAN": 0.33}}, {"hop": 2, "between_forms": ["F", "D"], "atoms_that_move_A": [["F", 1.68]], "F_at_the_top": {"height_A": 0.05, "neighbours_A": {"Al": [1.8], "Sc": [2.08, 2.12]}, "next_atom_beyond_those_A": 2.54, "Voronoi_volume_A3": 13.6}, "top_over_its_two_ends_eV": {"r²SCAN": [0.19, 0.25]}, "top_over_the_lowest_form_eV": {"r²SCAN": 0.35}}, {"hop": 3, "between_forms": ["C", "D"], "atoms_that_move_A": [["F", 2.08]], "F_at_the_top": {"height_A": 1.25, "neighbours_A": {"Al": [1.9, 2.42], "Sc": [2.25, 2.28]}, "next_atom_beyond_those_A": 2.9, "Voronoi_volume_A3": 13.4}, "top_over_its_two_ends_eV": {"r²SCAN": [0.31, 0.31]}, "top_over_the_lowest_form_eV": {"r²SCAN": 0.41}}, {"hop": 4, "between_forms": ["G", "A"], "atoms_that_move_A": [["F", 2.7]], "F_at_the_top": {"height_A": 0.29, "neighbours_A": {"Al": [1.82], "Sc": [2.07, 2.13]}, "next_atom_beyond_those_A": 2.61, "Voronoi_volume_A3": 13.3}, "top_over_its_two_ends_eV": {"r²SCAN": [0.15, 0.6]}, "top_over_the_lowest_form_eV": {"r²SCAN": 0.6}}, {"hop": 5, "between_forms": ["B", "B"], "atoms_that_move_A": [["F", 2.15]], "F_at_the_top": {"height_A": 0.35, "neighbours_A": {"Al": [1.72]}, "next_atom_beyond_those_A": 2.61, "Voronoi_volume_A3": 14.4}, "top_over_its_two_ends_eV": {"r²SCAN": [0.65, 0.65]}, "top_over_the_lowest_form_eV": {"r²SCAN": 0.72}}, {"hop": 6, "between_forms": ["A", "H"], "atoms_that_move_A": [["F", 2.89]], "F_at_the_top": {"height_A": 0.23, "neighbours_A": {"Al": [1.82, 1.88]}, "next_atom_beyond_those_A": 2.51, "Voronoi_volume_A3": 13.6}, "top_over_its_two_ends_eV": {"r²SCAN": [0.85, 0.13]}, "top_over_the_lowest_form_eV": {"r²SCAN": 0.85}}, {"hop": 7, "between_forms": ["G", "H"], "atoms_that_move_A": [["F", 2.44]], "F_at_the_top": {"height_A": 0.02, "neighbours_A": {"Al": [1.84, 2.09], "Sc": [2.11]}, "next_atom_beyond_those_A": 2.6, "Voronoi_volume_A3": 12.0}, "top_over_its_two_ends_eV": {"r²SCAN": [0.83, 0.56]}, "top_over_the_lowest_form_eV": {"r²SCAN": 1.28}}], "lowest_route_along_[1-10]": {"hops_in_a_repeat": 10, "repeat_A": {"[1-10]": 11.56, "[11-1]": 0.0}, "highest_hop": 5, "migration_barrier_eV": {"r²SCAN": 0.72, "PBEsol": 0.64, "RPBE": 0.57}}, "lowest_route_along_[11-1]": {"hops_in_a_repeat": 3, "repeat_A": {"[1-10]": 0.0, "[11-1]": 7.08}, "highest_hop": 7, "migration_barrier_eV": {"r²SCAN": 1.28, "PBEsol": 1.12, "RPBE": 1.12}}}], "result": {"in the perfect crystal": {"migration_barrier_eV": {"r²SCAN": 0.59, "PBEsol": 0.5, "RPBE": 0.5}}, "along [1-10]": {"migration_barrier_eV": {"r²SCAN": 0.72, "PBEsol": 0.64, "RPBE": 0.57}}, "along [11-1]": {"migration_barrier_eV": {"r²SCAN": 1.28, "PBEsol": 1.12, "RPBE": 1.12}}, "segregation_energy_eV_negative_if_bound": {"r²SCAN": -1.12, "PBEsol": -1.01, "RPBE": -0.99}, "easiest_top_over_the_lowest_state_in_the_perfect_crystal_eV": {"r²SCAN": -0.4, "PBEsol": -0.37, "RPBE": -0.42}, "easiest_direction_less_the_perfect_crystal_eV": {"r²SCAN": 0.13, "PBEsol": 0.14, "RPBE": 0.08}, "agreement": "The methods agree on the sign. In r²SCAN, PBEsol and RPBE the migration barrier is higher along the boundary. They span 0.06 eV, or 43% of the largest.", "with_the_segregation_energy_counted": {"about": "That difference plus the segregation energy is the change in the activation energy of the flux that this defect carries, while it's dilute and in equilibrium with the perfect crystal. A strongly bound one soon fills its sites, and then gains less. Another defect may carry more.", "easiest_direction_less_the_perfect_crystal_eV": {"r²SCAN": -0.99, "PBEsol": -0.87, "RPBE": -0.92}, "agreement": "The methods agree on the sign. In r²SCAN, PBEsol and RPBE that flux has a lower activation energy along the boundary. They span 0.12 eV, or 12% of the largest."}, "log10_rates": {"about": "The common logarithm of (kT/h) exp(−E/kT), per second, with that migration barrier as E. The prefactor is assumed, and entropies and correlation are left out, so it may be off by a few powers of ten. It's for a defect that is already there.", "at_100_C": {"easiest direction": {"r²SCAN": 3.2, "PBEsol": 4.2, "RPBE": 5.2, "spread": 2.0}, "perfect crystal": {"r²SCAN": 4.9, "PBEsol": 6.1, "RPBE": 6.1, "spread": 1.2}}, "at_400_C": {"easiest direction": {"r²SCAN": 7.8, "PBEsol": 8.4, "RPBE": 8.9, "spread": 1.1}, "perfect crystal": {"r²SCAN": 8.7, "PBEsol": 9.4, "RPBE": 9.4, "spread": 0.7}}}}, "structures": {"of": "F as an interstitial, at the boundary, relaxed in r²SCAN", "cell_A": [[11.5587, 7.0782, 0.0], [-11.5587, 7.0782, 0.0], [0.0, 0.0, 25.6101]], "boundary_at_z_A": 12.81, "symbols": "Sc Al Al Al Al Sc Sc Al Al Al Al Al Sc Sc Al Al Al Al Al Al Sc Al Al Al Al Sc Sc Al Al Al Al Al Sc Sc Al Al Al Al Al Al Al Al Sc Sc Al Al Al Al Al Al Sc Sc Al Al Al Al Sc Al Al Sc Al Al Al Al Al Al Sc Sc Al Al Al Al Sc Al Al Sc Al Al Al Al Sc Sc Al Al Al Al Al Al Sc Al Al Al Al Sc Sc Al Al Al Al Al Al Al Sc Sc Al Al Al Al Al Al Sc Sc Al Al Al Al Sc Al Al Sc Al Al Al Al Al Al Sc Sc Al Al Al Al Sc Al Al Sc Al Al Al Al Al Al Sc Sc Al Al Al Al Al Al Sc Sc Al Al Al Al Sc Al Al Sc Al Al Al Al Al Al Sc Sc Al Al Al Al Sc Al Al Sc Al Al Al Al Sc Sc Al Al Al Al Al Al Sc Al Al Al Al Sc Sc Al Al Al Al Al Al Al Sc Sc Al Al Al Al Al Al Sc Sc Al Al Al Al Sc Al Al Sc Al Al Al Al Al Al Sc Sc Al Al Al Al Sc Al Al Sc Al Al Al Al F", "lowest_form_A": [[0.0, 2.24, 0.12], [4.39, 4.61, 0.35], [7.17, 4.61, 0.35], [1.48, 4.7, 0.42], [10.07, 4.7, 0.42], [2.96, 2.21, 0.86], [8.6, 2.21, 0.86], [5.78, 2.12, 0.87], [1.39, 7.02, 1.83], [10.17, 7.02, 1.83], [7.18, 6.94, 1.86], [4.37, 6.94, 1.86], [2.88, 4.8, 23.65], [8.68, 4.8, 23.65], [5.78, 4.84, 23.7], [0.0, 4.73, 23.75], [10.0, 0.05, 24.72], [7.21, 0.09, 24.72], [4.35, 0.09, 24.72], [1.56, 0.05, 24.72], [0.0, 9.32, 0.12], [4.39, 11.69, 0.35], [7.17, 11.69, 0.35], [1.48, 11.78, 0.42], [10.07, 11.78, 0.42], [2.96, 9.29, 0.86], [8.6, 9.29, 0.86], [5.78, 9.2, 0.87], [1.39, 14.1, 1.83], [10.17, 14.1, 1.83], [7.18, 14.02, 1.86], [4.37, 14.02, 1.86], [2.88, 11.88, 23.65], [8.68, 11.88, 23.65], [5.78, 11.91, 23.7], [0.0, 11.81, 23.75], [10.0, 7.13, 24.72], [7.21, 7.17, 24.72], [4.35, 7.17, 24.72], [1.56, 7.13, 24.72], [8.66, 4.57, 2.74], [2.9, 4.57, 2.74], [5.78, 4.56, 2.78], [0.0, 4.62, 2.78], [1.42, 2.22, 3.4], [10.13, 2.22, 3.4], [7.22, 2.2, 3.46], [4.33, 2.2, 3.46], [-0.0, 6.98, 4.35], [5.78, 6.96, 4.35], [8.67, 6.97, 4.35], [2.88, 6.97, 4.35], [1.44, 4.62, 5.22], [10.11, 4.62, 5.21], [7.22, 4.62, 5.22], [4.33, 4.61, 5.22], [-0.0, 2.26, 5.97], [8.68, 2.26, 5.98], [2.88, 2.26, 5.98], [5.78, 2.24, 5.99], [4.32, 6.95, 6.85], [7.22, 6.96, 6.86], [10.11, 6.97, 6.86], [1.44, 6.97, 6.86], [-0.0, 4.62, 7.74], [5.77, 4.6, 7.75], [2.89, 4.61, 7.76], [8.66, 4.62, 7.75], [7.23, 2.23, 8.46], [4.32, 2.23, 8.46], [10.12, 2.25, 8.47], [1.43, 2.25, 8.48], [5.77, 6.97, 9.34], [8.64, 6.96, 9.38], [2.9, 6.95, 9.38], [-0.0, 6.98, 9.4], [1.48, 4.68, 10.37], [10.05, 4.69, 10.35], [7.2, 4.67, 10.47], [4.35, 4.66, 10.47], [8.67, 2.27, 10.85], [2.88, 2.26, 10.85], [5.79, 2.29, 10.87], [-0.01, 2.35, 10.94], [1.56, 7.02, 11.92], [4.34, 6.96, 11.92], [7.2, 6.98, 11.92], [9.99, 7.02, 11.91], [-0.0, 4.84, 12.93], [7.17, 2.43, 13.17], [4.4, 2.5, 13.16], [10.07, 2.38, 13.23], [1.48, 2.39, 13.22], [8.6, 4.86, 13.67], [2.95, 4.86, 13.68], [5.78, 4.96, 13.68], [10.18, 0.05, 14.64], [1.41, 0.04, 14.62], [4.4, 0.14, 14.66], [7.22, 0.14, 14.7], [2.91, 2.5, 15.56], [8.67, 2.51, 15.56], [5.79, 2.52, 15.59], [0.01, 2.45, 15.59], [10.14, 4.85, 16.23], [1.43, 4.85, 16.23], [4.34, 4.86, 16.3], [7.23, 4.88, 16.28], [0.01, 0.09, 17.16], [5.79, 0.11, 17.16], [2.89, 0.11, 17.17], [8.7, 0.12, 17.19], [10.12, 2.46, 18.04], [1.45, 2.45, 18.03], [4.34, 2.46, 18.04], [7.23, 2.47, 18.05], [0.01, 4.82, 18.79], [2.89, 4.82, 18.8], [8.68, 4.82, 18.8], [5.78, 4.84, 18.81], [7.24, 0.13, 19.68], [4.33, 0.13, 19.68], [1.44, 0.11, 19.68], [10.13, 0.12, 19.69], [0.0, 2.46, 20.56], [5.78, 2.49, 20.56], [8.67, 2.47, 20.58], [2.9, 2.47, 20.58], [4.33, 4.86, 21.28], [7.23, 4.86, 21.28], [1.44, 4.84, 21.29], [10.13, 4.84, 21.29], [5.78, 0.13, 22.15], [2.9, 0.13, 22.2], [8.66, 0.13, 22.2], [0.0, 0.1, 22.22], [10.06, 2.38, 23.18], [1.5, 2.38, 23.18], [4.36, 2.42, 23.3], [7.2, 2.42, 23.3], [8.66, 11.65, 2.74], [2.9, 11.65, 2.74], [5.78, 11.64, 2.77], [-0.0, 11.69, 2.77], [1.42, 9.3, 3.4], [10.13, 9.3, 3.4], [7.22, 9.28, 3.46], [4.34, 9.28, 3.46], [-0.0, 14.06, 4.34], [5.78, 14.04, 4.35], [8.68, 14.05, 4.35], [2.88, 14.05, 4.35], [1.44, 11.7, 5.21], [10.12, 11.7, 5.22], [7.23, 11.69, 5.21], [4.33, 11.69, 5.21], [-0.01, 9.34, 5.96], [8.67, 9.33, 5.98], [2.88, 9.33, 5.98], [5.78, 9.31, 5.98], [4.32, 14.04, 6.83], [7.24, 14.04, 6.84], [10.12, 14.05, 6.86], [1.43, 14.05, 6.85], [-0.02, 11.7, 7.73], [5.78, 11.69, 7.68], [2.88, 11.69, 7.72], [8.67, 11.69, 7.74], [7.21, 9.32, 8.47], [4.32, 9.3, 8.45], [10.12, 9.33, 8.47], [1.41, 9.32, 8.46], [5.79, 14.06, 9.29], [8.66, 14.03, 9.38], [2.89, 14.03, 9.36], [-0.03, 14.07, 9.37], [1.41, 11.75, 10.26], [10.06, 11.77, 10.36], [7.19, 11.74, 10.42], [4.41, 11.68, 10.16], [8.66, 9.36, 10.85], [2.86, 9.34, 10.84], [5.75, 9.36, 10.91], [-0.01, 9.41, 10.95], [1.45, 14.15, 11.88], [4.39, 14.22, 11.9], [7.18, 14.03, 11.92], [9.98, 14.1, 11.92], [0.02, 11.9, 12.89], [7.16, 9.56, 13.17], [4.37, 9.44, 13.2], [10.07, 9.45, 13.22], [1.49, 9.45, 13.23], [8.62, 11.94, 13.7], [2.97, 11.9, 13.78], [5.86, 12.0, 13.97], [10.19, 7.12, 14.63], [1.4, 7.13, 14.64], [4.38, 7.18, 14.69], [7.2, 7.21, 14.67], [2.9, 9.55, 15.59], [8.67, 9.57, 15.56], [5.78, 9.58, 15.62], [0.01, 9.54, 15.59], [10.15, 11.93, 16.23], [1.42, 11.93, 16.25], [4.33, 11.93, 16.35], [7.27, 11.94, 16.34], [0.01, 7.17, 17.17], [5.79, 7.19, 17.18], [2.89, 7.18, 17.19], [8.68, 7.19, 17.17], [10.12, 9.53, 18.03], [1.45, 9.53, 18.05], [4.34, 9.54, 18.06], [7.24, 9.54, 18.05], [0.0, 11.9, 18.8], [2.88, 11.9, 18.82], [8.69, 11.9, 18.82], [5.79, 11.92, 18.84], [7.24, 7.2, 19.68], [4.33, 7.2, 19.68], [1.44, 7.19, 19.69], [10.12, 7.19, 19.68], [0.0, 9.54, 20.56], [5.78, 9.56, 20.57], [8.67, 9.55, 20.58], [2.9, 9.55, 20.59], [4.33, 11.94, 21.29], [7.23, 11.94, 21.29], [1.43, 11.92, 21.29], [10.13, 11.91, 21.29], [5.78, 7.21, 22.15], [2.91, 7.2, 22.2], [8.66, 7.2, 22.2], [0.0, 7.18, 22.22], [10.07, 9.46, 23.18], [1.5, 9.46, 23.19], [4.36, 9.49, 23.3], [7.2, 9.5, 23.3], [4.02, -1.81, 11.91]], "top_of_the_easiest_route_A": [[0.0, 2.24, 0.12], [4.39, 4.61, 0.35], [7.17, 4.61, 0.35], [1.48, 4.7, 0.42], [10.07, 4.7, 0.42], [2.96, 2.21, 0.86], [8.6, 2.21, 0.86], [5.78, 2.12, 0.87], [1.39, 7.02, 1.83], [10.17, 7.02, 1.83], [7.18, 6.94, 1.86], [4.37, 6.94, 1.86], [2.88, 4.8, 23.65], [8.68, 4.8, 23.65], [5.78, 4.84, 23.7], [0.0, 4.73, 23.75], [10.0, 0.05, 24.72], [7.21, 0.09, 24.72], [4.35, 0.09, 24.72], [1.56, 0.05, 24.72], [0.0, 9.32, 0.12], [4.39, 11.69, 0.35], [7.17, 11.69, 0.35], [1.48, 11.78, 0.42], [10.07, 11.78, 0.42], [2.96, 9.29, 0.86], [8.6, 9.29, 0.86], [5.78, 9.2, 0.87], [1.39, 14.1, 1.83], [10.17, 14.1, 1.83], [7.18, 14.02, 1.86], [4.37, 14.02, 1.86], [2.88, 11.88, 23.65], [8.68, 11.88, 23.65], [5.78, 11.91, 23.7], [0.0, 11.81, 23.75], [10.0, 7.13, 24.72], [7.21, 7.17, 24.72], [4.35, 7.17, 24.72], [1.56, 7.13, 24.72], [8.66, 4.58, 2.74], [2.9, 4.58, 2.74], [5.78, 4.57, 2.77], [0.0, 4.62, 2.78], [1.42, 2.23, 3.4], [10.14, 2.22, 3.4], [7.22, 2.21, 3.46], [4.34, 2.2, 3.46], [-0.0, 6.99, 4.34], [5.78, 6.97, 4.34], [8.68, 6.98, 4.35], [2.88, 6.98, 4.35], [1.44, 4.63, 5.21], [10.12, 4.63, 5.21], [7.23, 4.62, 5.21], [4.34, 4.62, 5.21], [0.0, 2.27, 5.97], [8.68, 2.26, 5.98], [2.89, 2.26, 5.98], [5.78, 2.25, 5.99], [4.33, 6.98, 6.84], [7.24, 6.98, 6.84], [10.13, 6.99, 6.85], [1.43, 6.99, 6.85], [-0.0, 4.64, 7.73], [5.78, 4.61, 7.72], [2.88, 4.63, 7.71], [8.69, 4.63, 7.71], [7.23, 2.25, 8.47], [4.33, 2.25, 8.47], [10.12, 2.27, 8.48], [1.44, 2.27, 8.48], [5.78, 6.98, 9.3], [8.67, 6.98, 9.35], [2.89, 6.98, 9.35], [-0.01, 7.0, 9.39], [1.5, 4.71, 10.34], [10.06, 4.71, 10.34], [7.22, 4.68, 10.29], [4.34, 4.68, 10.29], [8.66, 2.3, 10.87], [2.9, 2.3, 10.87], [5.78, 2.3, 10.92], [0.01, 2.36, 10.94], [1.55, 7.04, 11.9], [4.3, 7.07, 11.85], [7.26, 7.07, 11.85], [10.01, 7.04, 11.9], [0.01, 4.82, 12.91], [7.19, 2.35, 13.22], [4.37, 2.35, 13.22], [10.09, 2.36, 13.24], [1.48, 2.36, 13.24], [8.61, 4.83, 13.67], [2.95, 4.83, 13.67], [5.78, 4.88, 14.17], [10.18, 0.03, 14.64], [1.39, 0.03, 14.64], [4.37, 0.09, 14.7], [7.19, 0.09, 14.7], [2.88, 2.46, 15.58], [8.68, 2.46, 15.58], [5.78, 2.47, 15.64], [-0.01, 2.44, 15.6], [10.15, 4.84, 16.22], [1.42, 4.84, 16.22], [4.26, 4.82, 16.36], [7.3, 4.83, 16.36], [-0.0, 0.08, 17.17], [5.78, 0.09, 17.19], [2.88, 0.09, 17.19], [8.68, 0.09, 17.19], [10.12, 2.44, 18.04], [1.44, 2.44, 18.04], [4.32, 2.45, 18.07], [7.24, 2.45, 18.07], [-0.0, 4.81, 18.79], [2.87, 4.82, 18.83], [8.69, 4.82, 18.83], [5.78, 4.82, 18.82], [7.24, 0.11, 19.68], [4.32, 0.11, 19.68], [1.44, 0.1, 19.69], [10.12, 0.1, 19.69], [-0.0, 2.45, 20.56], [5.78, 2.48, 20.58], [8.67, 2.46, 20.58], [2.89, 2.46, 20.58], [4.33, 4.85, 21.29], [7.23, 4.85, 21.29], [1.43, 4.83, 21.29], [10.13, 4.83, 21.29], [5.78, 0.12, 22.15], [2.9, 0.12, 22.2], [8.66, 0.12, 22.2], [0.0, 0.09, 22.22], [10.06, 2.38, 23.18], [1.49, 2.38, 23.19], [4.36, 2.42, 23.3], [7.2, 2.42, 23.3], [8.66, 11.66, 2.74], [2.9, 11.66, 2.74], [5.78, 11.65, 2.78], [0.0, 11.7, 2.78], [1.42, 9.31, 3.4], [10.14, 9.3, 3.4], [7.22, 9.29, 3.46], [4.34, 9.28, 3.46], [0.0, 14.07, 4.34], [5.78, 14.05, 4.35], [8.68, 14.05, 4.35], [2.89, 14.05, 4.35], [1.45, 11.71, 5.22], [10.11, 11.71, 5.22], [7.23, 11.7, 5.22], [4.34, 11.7, 5.22], [-0.0, 9.35, 5.97], [8.68, 9.35, 5.97], [2.88, 9.35, 5.98], [5.78, 9.33, 5.99], [4.33, 14.05, 6.86], [7.23, 14.05, 6.86], [10.12, 14.06, 6.86], [1.45, 14.06, 6.86], [0.01, 11.71, 7.74], [5.78, 11.69, 7.75], [2.9, 11.71, 7.76], [8.67, 11.71, 7.75], [7.24, 9.32, 8.46], [4.33, 9.32, 8.46], [10.14, 9.34, 8.46], [1.43, 9.34, 8.46], [5.78, 14.05, 9.34], [8.65, 14.06, 9.38], [2.91, 14.06, 9.38], [0.01, 14.08, 9.39], [1.48, 11.79, 10.35], [10.08, 11.79, 10.35], [7.2, 11.75, 10.46], [4.36, 11.76, 10.46], [8.7, 9.39, 10.83], [2.86, 9.39, 10.84], [5.78, 9.34, 10.88], [-0.01, 9.44, 10.94], [1.57, 14.11, 11.91], [4.36, 14.05, 11.92], [7.2, 14.04, 11.92], [9.99, 14.11, 11.91], [-0.0, 11.9, 12.91], [7.17, 9.54, 13.15], [4.39, 9.54, 13.15], [10.07, 9.44, 13.22], [1.49, 9.45, 13.22], [8.61, 11.93, 13.68], [2.95, 11.93, 13.68], [5.78, 12.02, 13.68], [10.17, 7.11, 14.63], [1.39, 7.11, 14.63], [4.36, 7.19, 14.64], [7.2, 7.19, 14.64], [2.9, 9.56, 15.55], [8.66, 9.56, 15.55], [5.78, 9.58, 15.58], [0.01, 9.52, 15.6], [10.13, 11.91, 16.23], [1.43, 11.92, 16.23], [4.33, 11.93, 16.3], [7.23, 11.93, 16.3], [0.0, 7.16, 17.17], [5.78, 7.16, 17.13], [2.88, 7.18, 17.18], [8.68, 7.18, 17.18], [10.11, 9.52, 18.04], [1.44, 9.52, 18.04], [4.34, 9.53, 18.03], [7.22, 9.53, 18.04], [0.0, 11.89, 18.79], [2.88, 11.89, 18.8], [8.68, 11.88, 18.8], [5.78, 11.9, 18.82], [7.23, 7.2, 19.67], [4.33, 7.2, 19.67], [1.44, 7.18, 19.68], [10.12, 7.18, 19.68], [0.0, 9.53, 20.56], [5.78, 9.56, 20.56], [8.66, 9.54, 20.57], [2.89, 9.54, 20.57], [4.33, 11.93, 21.28], [7.23, 11.93, 21.28], [1.43, 11.91, 21.29], [10.13, 11.9, 21.29], [5.78, 7.2, 22.14], [2.9, 7.2, 22.19], [8.65, 7.2, 22.19], [0.0, 7.17, 22.22], [10.06, 9.46, 23.18], [1.49, 9.46, 23.18], [4.36, 9.49, 23.29], [7.2, 9.49, 23.29], [5.78, 4.89, 12.46]]}, "run_times": ["search for forms and paths on the learned potential PET-MAD (241 atoms): 15,845 s on 16 vCPUs (AMD EPYC).", "r²SCAN relaxations of forms, paths and saddles in the DFT code, 14 runs (241 atoms): 27 to 114 s each on one H100.", "force constants on the learned potential PET-MAD, from which DFT's optimiser starts, 10 runs (241 atoms): 112 to 416 s each on 8 vCPUs (AMD EPYC, Intel Xeon).", "search for forms and paths on the learned potential PET-MAD, 12 runs (109 to 241 atoms): 3 to 689 s each on 8 vCPUs (AMD EPYC, Intel Xeon).", "r²SCAN single point, with a search for lower electronic states, in the DFT code, 16 runs (240 to 241 atoms): 70 to 96 s each on one H100.", "PBEsol stresses of the perfect crystal, for its lattice, in the DFT code (4 atoms): 5 s on 16 vCPUs (AMD EPYC).", "PBEsol single point, with a search for lower electronic states, in the DFT code, 3 runs (241 atoms): 34 s each on one H100.", "RPBE stresses of the perfect crystal, for its lattice, in the DFT code (4 atoms): 5 s on 16 vCPUs (AMD EPYC).", "RPBE single point, with a search for lower electronic states, in the DFT code, 3 runs (241 atoms): 37 to 39 s each on one H100.", "PBEsol single point, with a search for lower electronic states, in the DFT code (240 atoms): 31 s on one H200.", "RPBE single point, with a search for lower electronic states, in the DFT code (240 atoms): 33 s on one H200.", "r²SCAN relaxations of forms, paths and saddles in the DFT code, 5 runs (109 atoms): 176 to 676 s each on 8 vCPUs (AMD EPYC, Intel Xeon).", "r²SCAN single point, with a search for lower electronic states, in the DFT code, 5 runs (108 to 109 atoms): 357 to 1,003 s each on 8 vCPUs (AMD EPYC, AMD EPYC 9755, Intel Xeon).", "PBEsol single point, with a search for lower electronic states, in the DFT code, 3 runs (108 to 109 atoms): 107 to 244 s each on 8 vCPUs (AMD EPYC, Intel Xeon).", "RPBE single point, with a search for lower electronic states, in the DFT code, 3 runs (108 to 109 atoms): 138 to 372 s each on 8 vCPUs (AMD EPYC, Intel Xeon)."]}